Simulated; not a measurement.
{"formula": "Sc2Po3", "space_group": "C2/m", "property": "plasma frequency and Fermi velocity", "method": {"name": "r²SCAN+rVV10", "program": "The DFT code and BoltzTraP2 26.3.1", "known_error": "In our tests on 28 metals, its plasma frequencies missed the measured ones by 13% in the median and were mostly too high, most of all in the magnets Fe and FeSn, at 1.7 and 2.6 times the measured."}, "notes": ["BoltzTraP2 interpolated the bands from 553 irreducible k-points. The sums over the Fermi surface are at 300 K, without spin–orbit coupling. The plasma frequency is Drude's, unscreened. All electrons are taken to have one mean free path λ, which isn't calculated. Correlations that make electrons heavier are left out.", "The remaining notes are on the crystal's structure and ground state.", "Nearly all the compounds of Po from which the hull is built are copies of like elements' compounds, so a missing competing phase is likelier than usual."], "caution": "Some of these results are doubtful; see the notes after them.", "structure": {"cell": {"a": 7.293, "b": 12.627, "c": 7.343, "beta": 109.58}, "sites": [["Sc", "2a", 0, 0, 0], ["Sc", "2d", 0, 0.5, 0.5], ["Sc", "4g", 0, 0.3371, 0], ["Po", "4i", 0.2424, 0, 0.7402], ["Po", "8j", 0.249, 0.3318, 0.7459]], "relaxed_in": "r²SCAN+rVV10", "starting_structure": "a guess, made by putting other elements into another crystal's structure, with its cell estimated from like compounds, by learned potentials and a fit to DFT's volumes"}, "values": {"plasma_frequency_eV": 0.26, "rms_fermi_velocity_1e5_m_per_s": 2.35, "resistivity_times_mean_free_path_1e-16_ohm_m2": null, "lowest_plasma_frequency_eV": 0.24, "highest_plasma_frequency_eV": 0.28, "resistivity_times_mean_free_path_along_best_axis_1e-16_ohm_m2": null, "resistivity_times_mean_free_path_along_worst_axis_1e-16_ohm_m2": null}, "ground_state": {"method": "r²SCAN+rVV10", "program": "dft", "energy_above_hull_meV_per_atom": 0, "magnetic_order": "none"}, "notes_on_the_results": {"notes": ["The plasma frequency is 0.28 eV at 3° from the normal to the bc plane, 0.27 along b and 0.24 at 3° from c, with a root mean square of 0.26. On their own k-mesh, these sums have 0.015 states per eV and atom at the Fermi level.", "The resistivity times λ is 1600 × 10⁻¹⁶ Ω m² normal to the bc plane, 1700 along b and 2100 along c, with a harmonic mean of 1800. A product of over 999 isn't given as a value, since it is only rough, and the k-mesh's noise can make it far too low.", "In this method it has few carriers, whose number rests on a slight overlap of the bands, so these figures are only rough.", "The remaining notes are on the crystal's structure and ground state.", "The ground state's bands, in r²SCAN+rVV10, touch or overlap only slightly, and that functional can close a real gap.", "Spin–orbit coupling takes the ground state's density of states at the Fermi level from 0.02 to 0.17 per eV per atom."]}, "run_times": {"this_property": ["r²SCAN+rVV10 single point with band energies, 5 runs (10 atoms, 160 k-points): from 14 s (bands at 77 k-points) to 78 s (bands at 553 k-points) on 16 vCPUs, summing to 3.2 min.", "BoltzTraP2, band interpolation and Boltzmann transport, 3 runs (10 atoms): from 2 s (5 bands, 77 irreducible k-points) to 2 s (6 bands, 553 irreducible k-points) on 4 vCPUs (AMD EPYC), summing to 6 s.", "Together these used 52 vCPU-minutes."]}}